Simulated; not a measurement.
{"material": "P-6m2 ZrTe(10-11) on F-43m CdSe(110)", "family": "metals on semiconductors and insulators", "design": {"substrate": "CdSe F-43m", "film": "ZrTe", "fit": 1}, "method": "One abrupt interface between two stoichiometric slabs in vacuum, at 0 K, with the film strained to the substrate. Indices are on the axes of each space group's standard setting. Each crystal was relaxed beforehand in r²SCAN+rVV10 in VASP. The learned potential PET-MAD ranked its faces and endings, and with D3 chose the arrangement, and but for magnetic metals and some other magnets set the film's thinning and inner displacements and each slab's far face, which DFT holds as they are. r²SCAN+rVV10 in our DFT code (PAW, 480 eV, dipole correction) relaxed up to 6 Å on each side of the interface, and the same atoms of each slab alone, for up to three pairs of endings. The values are those of the pair with the highest work of separation less the cost of its two cuts, which is the potential's less what the bare slabs gain in DFT. Band edges are those of the unstrained bulk crystals in HSE06, plus any spin–orbit shift from r²SCAN in VASP, lined up by the atoms' potentials in each slab's middle, and followed to the interface along any field there.", "check_against_measurements": {"summary": "The barriers were compared with published measurements on 249 pairs, whatever face was measured and with a pair's two barriers related by its measured gap, and were 0.45 eV off for electrons and 0.53 for holes (root mean square), with the largest misses on wide gaps. Their differences between two substrates under one metal beat predicting none, though for electrons only narrowly without the gaps of over 5 eV, but those between two metals on one substrate didn't: they were 0.44 eV off against 0.38, though 70% of those measured at 0.2 eV or more had the right sign. The works were compared with those of 62 pairs, mostly from liquid drops on ceramics or glass and then raised by 28% (the median by which the solid metals' calculated surface energies exceed their liquids' measured surface tensions), and were 0.76 J/m² too high on average, most of all on nitrides, SiC and diamond, and their differences were worse than predicting none (1.04 against 0.54 J/m²). The dipole is unchecked. Where two metals' barriers were calculated to differ by 0.65 eV or more, the measured difference was typically a third of that, so a ranking of metals is the calculation's, and may not hold in real contacts. The 25 electron barriers that were calculated at 0.6 eV or less, with 1.5 eV or more for holes, were 0.5 eV too low on average. About a fifth of the library was added after this comparison: most of its magnets, ordered alloys and semimetals, every crystal of over 24 atoms, and those with Pr, Nd or a noble gas. Eleven electron barriers with those metals, seven of them Cr's, were then 0.77 eV off, or 0.43 without Cr on BN, which was 2.2 eV too low. Three more were stopped unfinished.", "properties": {"electron barrier": {"bar": "missed, with an error in a change of substrate of 0.63 eV, against a bar of 0.40 and 1.31 for predicting no change", "least_change_taken_as_resolved": "0.65 eV"}, "hole barrier": {"bar": "missed, with an error in a change of substrate of 0.80 eV, against a bar of 0.40 and 1.71 for predicting no change", "least_change_taken_as_resolved": "0.8 eV"}}, "failed": {"a barrier's change between two metals on one substrate": "an error of 0.44 eV, against a bar of 0.40 and 0.38 for predicting no change", "work of separation": "an error in a change of 1.04 J/m², against a bar of 0.45 and 0.54 for predicting no change"}}, "known_limit": "Against measurements of liquid metals on crystals with a gap, this method's works of separation did worse than predicting no change. They are those of ideal, clean faces, and can be many times the measured ones, above all on diamond, SiC and nitrides. Our DFT code often warns that a k-mesh, which is shifted off Γ, lacks the crystal's symmetry. For 107 bulk crystals with that warning, the HSE06 gaps were within 0.1 eV of VASP's. Its effect on the slabs is untested.", "warnings": ["Nothing tests how far the two crystals would react in time, or whether this interface could be grown. Other faces, endings or oxygen contents can give very different values."], "caution": "Some of these results are doubtful; see the notes after them.", "substrate": {"formula": "CdSe", "space_group": "F-43m", "lattice_lengths_A": [6.111, 6.111, 6.111], "face": "(110)", "cells_in_the_ending": 1, "outer_planes_before_relaxing": "CdSe, CdSe at 2.2 Å", "on_the_relaxed_bare_face": "each element's outermost atom lies at a depth of 0.0 Å for Se and 0.7 Å for Cd", "hse06_gap_eV": 1.39, "r2scan_rvv10_gap_without_spin_orbit_coupling_eV": 1.01, "spin_orbit_coupling_included": true, "bare_ionisation_energy_eV": 6.18, "bare_electron_affinity_eV": 4.79}, "film": {"formula": "ZrTe", "space_group": "P-6m2", "lattice_lengths_A": [3.785, 3.785, 3.873], "face": "(10-11)", "cells_in_the_ending": 1, "outer_planes_before_relaxing": "Zr, Te at 0.4 Å, Zr at 2.5 Å, Te at 2.9 Å", "on_the_relaxed_bare_face": "each element's outermost atom lies at a depth of 0.0 Å for Te and 0.2 Å for Zr", "note": "The lattice lengths are the unstrained crystal's, and the bare levels the strained film's.", "bare_work_function_eV": 3.31}, "fit": "4 cells of ZrTe(10-11) on 3 of CdSe(110), with [1-210] along [1-1-2], in 79.2 Å² and 106 atoms; the film is strained by +4.3% and −1.1% in the plane and −0.2% along its normal", "values": {"electron_barrier_eV": -0.05, "hole_barrier_eV": 1.44, "work_of_separation_J_per_m2": 1.48, "shortest_distance_across_A": 2.64, "interface_dipole_eV": -1.43}, "standard_errors": {"electron_barrier_eV": 0.2, "hole_barrier_eV": 0.2, "interface_dipole_eV": 0.2}, "definitions": {"electron_barrier_eV": "The substrate's conduction edge less the Fermi level.", "hole_barrier_eV": "The Fermi level less the substrate's valence edge.", "work_of_separation_J_per_m2": "The energy to part the interface into two relaxed slabs, with the film still strained.", "shortest_distance_across_A": "The shortest distance between an atom of the substrate and one of the film.", "interface_dipole_eV": "How far joining raises the film's levels against the substrate's, from where a common vacuum level puts them.", "standard_errors": "Rough allowances for tied endings, a field in a slab, charge in r²SCAN's bands or a semimetal's gap on the k-mesh. They aren't statistical, and leave out the method's own error."}, "search": ["the learned potential PET-MAD, with D3's dispersion, relaxed 32 placings, and has a work of separation of 1.50 J/m² for this one", "CdSe ends, before relaxing and in one cell of its face, in CdSe, CdSe at 2.2 Å", "ZrTe ends, before relaxing and in one cell of its face, in Zr, Te at 0.4 Å, Zr at 2.5 Å, Te at 2.9 Å"], "other_endings": [], "bonding": "shortest distance across 2.64 Å (Zr–Se, the film's atom first); contacts within 1.17 times their covalent radii and 0.7 Å of both atoms' shortest: Zr–Se 6.3 per nm² at 2.64–2.93 Å, Zr–Cd 6.3 per nm² at 3.00–3.19 Å, Te–Cd 1.3 per nm² at 3.18 Å", "structure": {"cell_A": [[4.321, 6.111, 0.0], [-8.642, 6.111, 0.0], [0.0, 0.0, 48.0]], "symbols": "Cd Se Cd Se Cd Se Cd Se Cd Se Cd Se Cd Se Cd Se Cd Se Cd Se Cd Se Cd Se Cd Se Cd Se Cd Se Cd Se Cd Se Cd Se Cd Se Cd Se Cd Se Cd Se Cd Se Cd Se Cd Se Cd Se Cd Se Cd Se Cd Se Cd Se Cd Se Cd Se Cd Se Te Zr Te Zr Te Zr Te Zr Te Zr Te Zr Te Zr Te Zr Te Zr Te Zr Te Zr Te Zr Te Zr Te Zr Te Zr Te Zr Te Zr Te Zr Te Zr Te Zr", "substrate_atoms": 66, "positions_from_the_learned_potential_A": [[-4.32, 6.59, 7.43], [-2.15, 7.8, 6.7], [-2.16, 9.18, 8.92], [-4.32, 10.71, 9.09], [-4.32, 6.15, 11.25], [-2.16, 7.68, 11.16], [-2.16, 9.17, 13.36], [-4.32, 10.69, 13.36], [-4.32, 6.11, 15.52], [-2.16, 7.64, 15.52], [-2.16, 9.17, 17.68], [-4.32, 10.69, 17.68], [-4.32, 6.11, 19.84], [-2.16, 7.64, 19.84], [-2.16, 9.17, 22.0], [-4.32, 10.69, 22.0], [-4.27, 6.01, 24.22], [-2.18, 7.63, 24.22], [-2.3, 9.26, 26.25], [-4.28, 10.98, 26.14], [-4.79, 5.39, 28.71], [-2.82, 8.87, 28.91], [0.0, 0.48, 7.43], [-6.48, 7.8, 6.7], [2.17, 3.07, 8.92], [0.0, 4.6, 9.09], [0.01, 0.04, 11.25], [-6.48, 7.68, 11.16], [2.16, 3.06, 13.36], [-0.0, 4.58, 13.36], [0.0, 0.0, 15.52], [-6.48, 7.64, 15.52], [2.16, 3.06, 17.68], [-0.0, 4.58, 17.68], [-0.0, 0.0, 19.84], [-6.48, 7.64, 19.84], [2.16, 3.06, 22.0], [-0.0, 4.58, 22.0], [-0.01, 0.2, 23.96], [-6.38, 7.61, 24.09], [2.26, 3.32, 25.95], [-0.04, 4.56, 26.38], [-8.12, 6.05, 28.46], [-6.15, 8.01, 28.19], [0.0, 6.59, 7.43], [-2.15, 1.69, 6.7], [-2.16, 3.07, 8.92], [-4.32, 4.6, 9.09], [0.01, 6.15, 11.25], [-2.16, 1.57, 11.16], [-2.16, 3.06, 13.36], [-4.32, 4.58, 13.36], [0.0, 6.11, 15.52], [2.16, 7.64, 15.52], [-2.16, 3.06, 17.68], [-4.32, 4.58, 17.68], [0.0, 6.11, 19.84], [-2.16, 1.53, 19.84], [-2.16, 3.06, 22.0], [-4.32, 4.58, 22.0], [-0.03, 6.07, 24.19], [2.09, 7.66, 24.2], [-2.09, 2.87, 26.49], [-4.27, 4.41, 26.37], [0.82, 3.94, 28.92], [-1.86, 1.37, 28.8], [1.9, 5.43, 41.3], [-3.95, 11.85, 40.55], [-4.17, 9.71, 38.64], [2.04, 5.32, 38.34], [3.73, 6.42, 36.17], [-4.13, 9.68, 35.76], [-2.4, 10.75, 33.7], [3.74, 6.35, 33.27], [-5.39, 10.58, 31.08], [-2.42, 10.66, 30.82], [-1.34, 10.01, 41.3], [-2.87, 4.21, 40.55], [1.24, 8.18, 38.64], [-1.2, 9.91, 38.34], [-3.83, 4.89, 36.17], [1.27, 8.16, 35.76], [-1.32, 3.11, 33.71], [-3.74, 4.86, 33.25], [0.05, 9.06, 31.11], [-1.3, 3.06, 30.87], [-0.26, 2.37, 41.3], [-6.11, 8.8, 40.55], [-6.33, 6.66, 38.64], [-0.12, 2.27, 38.34], [1.57, 3.36, 36.17], [-6.29, 6.63, 35.76], [-4.56, 7.71, 33.6], [1.63, 3.35, 33.28], [-7.56, 7.47, 31.23], [-4.57, 7.73, 30.58], [-3.5, 6.95, 41.3], [-0.71, 7.27, 40.55], [-0.93, 5.13, 38.64], [-3.36, 6.85, 38.34], [-1.67, 7.95, 36.17], [-0.89, 5.1, 35.76], [0.82, 6.18, 33.68], [-1.61, 7.9, 33.23], [-2.1, 5.96, 31.01], [0.91, 6.26, 30.81]], "relaxed_positions_A": [[-4.32, 6.59, 7.43], [-2.15, 7.8, 6.7], [-2.16, 9.18, 8.92], [-4.32, 10.71, 9.09], [-4.32, 6.15, 11.25], [-2.16, 7.68, 11.16], [-2.16, 9.17, 13.36], [-4.32, 10.69, 13.36], [-4.32, 6.11, 15.52], [-2.16, 7.64, 15.52], [-2.16, 9.17, 17.68], [-4.32, 10.69, 17.68], [-4.32, 6.11, 19.84], [-2.16, 7.64, 19.84], [-2.16, 9.17, 22.0], [-4.32, 10.69, 22.0], [-4.27, 5.99, 24.24], [-2.19, 7.63, 24.2], [-2.29, 9.22, 26.29], [-4.26, 10.97, 26.12], [-4.86, 5.4, 28.7], [-2.82, 8.86, 28.93], [0.0, 0.48, 7.43], [-6.48, 7.8, 6.7], [2.17, 3.07, 8.92], [0.0, 4.6, 9.09], [0.01, 0.04, 11.25], [-6.48, 7.68, 11.16], [2.16, 3.06, 13.36], [0.0, 4.58, 13.36], [0.0, 0.0, 15.52], [-6.48, 7.64, 15.52], [2.16, 3.06, 17.68], [0.0, 4.58, 17.68], [0.0, 0.0, 19.84], [-6.48, 7.64, 19.84], [2.16, 3.06, 22.0], [0.0, 4.58, 22.0], [-0.0, 0.2, 23.97], [-6.37, 7.61, 24.08], [2.28, 3.32, 25.95], [-0.04, 4.55, 26.33], [-8.13, 6.08, 28.44], [-6.14, 8.0, 28.19], [0.0, 6.59, 7.43], [-2.15, 1.69, 6.7], [-2.16, 3.07, 8.92], [-4.32, 4.6, 9.09], [0.01, 6.15, 11.25], [-2.16, 1.57, 11.16], [-2.16, 3.06, 13.36], [-4.32, 4.58, 13.36], [0.0, 6.11, 15.52], [2.16, 7.64, 15.52], [-2.16, 3.06, 17.68], [-4.32, 4.58, 17.68], [0.0, 6.11, 19.84], [-2.16, 1.53, 19.84], [-2.16, 3.06, 22.0], [-4.32, 4.58, 22.0], [-0.04, 6.08, 24.18], [2.09, 7.67, 24.19], [-2.06, 2.85, 26.5], [-4.26, 4.38, 26.36], [0.82, 3.95, 28.89], [-1.88, 1.37, 28.83], [1.91, 5.41, 41.35], [-3.94, 11.84, 40.6], [-4.15, 9.7, 38.69], [2.05, 5.31, 38.39], [3.75, 6.4, 36.22], [-4.11, 9.67, 35.81], [-2.39, 10.74, 33.73], [3.76, 6.35, 33.32], [-5.4, 10.59, 31.14], [-2.42, 10.62, 30.85], [-1.33, 9.99, 41.35], [-2.86, 4.2, 40.6], [1.25, 8.17, 38.69], [-1.19, 9.89, 38.39], [-3.81, 4.87, 36.22], [1.29, 8.14, 35.81], [-1.32, 3.11, 33.75], [-3.72, 4.87, 33.31], [0.08, 9.05, 31.18], [-1.27, 3.06, 30.92], [-0.25, 2.35, 41.35], [-6.1, 8.78, 40.6], [-6.31, 6.64, 38.69], [-0.11, 2.25, 38.39], [1.59, 3.34, 36.22], [-6.27, 6.61, 35.81], [-4.57, 7.7, 33.64], [1.63, 3.34, 33.3], [-7.54, 7.43, 31.26], [-4.56, 7.73, 30.65], [-3.49, 6.94, 41.35], [-0.7, 7.25, 40.6], [-0.91, 5.11, 38.69], [-3.35, 6.84, 38.39], [-1.65, 7.93, 36.22], [-0.87, 5.08, 35.81], [0.81, 6.18, 33.72], [-1.62, 7.88, 33.27], [-2.09, 5.93, 31.05], [0.89, 6.21, 30.87]], "largest_force_eV_per_A": 0.017}, "notes_on_the_results": {"warnings": ["The Fermi level has reached r²SCAN's own conduction band, whose carriers hold it back, so the barriers are less sure. The edges are read just behind the relaxed atoms.", "A negative barrier's size isn't reliable, since the edges were corrected after the charge had settled, and the k-mesh misses the band's extremum. It means that there is little or no barrier, and that the other is about the gap.", "The joined cell has rearranged, moving an atom of Cd in CdSe by 2.4 Å, and another search could end elsewhere.", "The crystals have begun to react or mix, and the values include that. These atoms have lost at least half of their shortest bonds to their own crystal, and are bonded to the other: 1 Se of CdSe (from Cd to Zr)."]}, "run_times": ["structure search with the learned potential PET-MAD and D3 (106 atoms): 152 s on 16 vCPUs (AMD EPYC).", "r²SCAN+rVV10 potentials and edges of a bulk crystal in our DFT code (2 atoms): 6 s on 16 vCPUs (Intel Xeon).", "HSE06 band edges of a bulk crystal in our DFT code (2 atoms): 11 s on 16 vCPUs (Intel Xeon).", "r²SCAN+rVV10 relaxation of a slab in our DFT code, 3 runs (40 to 106 atoms): 36 to 258 s each on 16 vCPUs (AMD EPYC, Intel Xeon).", "r²SCAN+rVV10 single point of a slab in our DFT code, 3 runs (40 to 106 atoms): 40 to 1,059 s each on 16 vCPUs (AMD EPYC, Intel Xeon)."]}